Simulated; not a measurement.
{"formula": "CaTa4O8", "space_group": "Cm", "property": "Bader charges", "method": {"name": "r²SCAN, with Bader's analysis of the density", "program": "our DFT code", "known_error": "In our tests on over 100 crystals, our DFT code's and VASP's mean charges of an element differed by 0.01 e in the median, and by about 0.3 e at most, in perchlorates, where our DFT code's match a calculation with all the electrons."}, "notes": ["Sites are numbered by element in the order of the structure's list, and are given only where an element's atoms differ by 0.05 e or more.", "A Bader charge is not an oxidation state: in a salt it's usually smaller, and in an alloy it also counts how the atoms share the space.", "Our own script averages the atoms' charges, and gives any maximum of the density on a bond between two like atoms of a non-metal or metalloid to those atoms.", "Electrons between the atoms, as in an electride, count as an atom's unless the density has a maximum there.", "The values leave out spin–orbit coupling."], "values": {"mean_charges_e": {"Ca": 1.6, "Ta": 2.22, "O": -1.31}, "charges_of_unlike_sites_e": {"Ta1": 1.65, "Ta2": 1.45, "Ta3": 1.65, "Ta4": 1.5, "Ta5": 2.57, "Ta6": 2.51, "Ta7": 2.55, "Ta8": 2.54, "O1": -1.27, "O2": -1.32, "O3": -1.32, "O4": -1.25, "O5": -1.32, "O6": -1.32, "O7": -1.33, "O8": -1.32, "O9": -1.29, "O10": -1.36, "O11": -1.32, "O12": -1.27}, "mean_basin_volumes_Å3": {"Ca": 11.4, "Ta": 12.1, "O": 12.3}}, "structure": {"cell": {"a": 9.642, "b": 10.263, "c": 9.637, "beta": 95}, "sites": [["Ca", "2a", 0, 0, 0], ["Ca", "2a", 0.2529, 0, 0.2491], ["Ca", "2a", 0.5284, 0, 0.5253], ["Ta", "2a", 0.0267, 0, 0.527], ["Ta", "2a", 0.2274, 0, 0.7263], ["Ta", "2a", 0.53, 0, 0.0254], ["Ta", "2a", 0.729, 0, 0.226], ["Ta", "4b", 0.0139, 0.2158, 0.7412], ["Ta", "4b", 0.0173, 0.2827, 0.2415], ["Ta", "4b", 0.2417, 0.2833, 0.0099], ["Ta", "4b", 0.2451, 0.2166, 0.5171], ["O", "4b", 0.0808, 0.3595, 0.8939], ["O", "4b", 0.0907, 0.1345, 0.389], ["O", "4b", 0.1289, 0.1679, 0.127], ["O", "4b", 0.1313, 0.3245, 0.6292], ["O", "4b", 0.1698, 0.1332, 0.8668], ["O", "4b", 0.1738, 0.3638, 0.366], ["O", "4b", 0.3675, 0.3643, 0.1685], ["O", "4b", 0.3694, 0.1337, 0.6713], ["O", "4b", 0.3801, 0.3336, 0.8805], ["O", "4b", 0.3841, 0.1567, 0.3796], ["O", "4b", 0.3907, 0.1338, 0.0884], ["O", "4b", 0.3965, 0.3587, 0.5784]], "relaxed_in": "r²SCAN", "starting_structure": "a guess, made by putting other elements into another crystal's structure, and relaxing or resizing it with learned potentials"}, "ground_state": {"method": "r²SCAN", "program": "our DFT code", "energy_above_hull_meV_per_atom": 0, "magnetic_order": "none"}, "run_times": {"this_property": ["Our DFT code, r²SCAN single point with Bader charges (39 atoms, 192 k-points): 1.7 min on 16 vCPUs (AMD EPYC)."]}}